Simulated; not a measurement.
{"formula": "YCuSe2", "space_group": "C2/m", "property": "lattice thermal conductivity", "of": {"temperature_K": 300}, "method": {"name": "the phonons' Boltzmann equation with three-phonon, four-phonon and isotope scattering, and wave-like tunnelling between branches, on forces from r²SCAN", "program": "The DFT code, phono3py 4.13 and FourPhonon 1.3, with our own scripts for the force constants", "known_error": "In our test of r²SCAN near 300 K on 44 crystals that are bonded in three dimensions, it lay typically 13% above single crystals' measured values and 50% above polycrystals', and one in ten was off by a factor of 2."}, "notes": ["The crystal is taken as perfectly ordered, and any mixing of its elements on one kind of site, as in a solid solution, would usually lower the conductivity, and greatly if their masses differ widely.", "The conductivity is a mean over directions, for the perfect lattice as it is at 0 K, whether or not that survives to this temperature.", "The force constants were fitted to the forces in 178 randomly displaced supercells, with Born charges found by perturbation theory with r²SCAN.", "The strongest bonds set the cubic forces' share, which says little of a loosely held atom.", "The carriers' medians are weighted by the heat that each mode carries, and that of the free path needn't be the product of the other two. These medians follow whichever modes still carry the heat, so more scattering can raise them.", "The carriers' speed along a direction is only its part that way, and the figures that name no direction are of the mean.", "Branches are counted from the lowest at each wavevector.", "The phonons' mesh has 1,350 wavevectors, and a listed mode's share of the heat is that of all its equivalent wavevectors together. The modes nearest Γ also stand for the longer waves that the mesh misses, so their shares, and those of the lowest frequencies, depend on the mesh.", "Tunnelling between branches is in the conductivity, and is left out of the shares of the heat and of the medians.", "An element's sites are numbered in the order in which the structure lists them.", "Wavevectors q are in the reciprocal axes of the conventional cell.", "The remaining notes are on the crystal's structure and ground state.", "r²SCAN puts Cu's and Ag's filled d levels too high, so such a compound's gap is typically 0.6 to 1.1 eV too narrow, and can close."], "values": {"conductivity_W_per_m_K": 2.5, "conductivity_by_axis_W_per_m_K": {"a": 2.3, "b": 3.6, "c": 2.0}, "principal_conductivities_W_per_m_K": [1.6, 2.4, 3.6], "isotopically_pure_conductivity_W_per_m_K": 2.5, "conductivity_in_100_nm_grains_W_per_m_K": 1.6, "conductivity_by_axis_within_one_100_nm_grain_W_per_m_K": {"a": 1.3, "b": 2.5, "c": 1.3}, "frequency_below_which_heat_is_carried_in_100_nm_grains_cm-1": {"50%": 45, "90%": 116}, "percent_of_heat_by_the_lowest_three_branches_in_100_nm_grains": 82, "lattice_thermal_diffusivity_mm2_per_s": 1.5, "isochoric_heat_capacity_MJ_per_m3_K": 1.72, "heat_carriers": {"median_free_path_nm": 46, "median_speed_km_per_s": 2.1, "median_lifetime_ps": 16, "percent_of_heat_capacity_that_carries_half_the_heat": 0.56}, "heat_carriers_along_the_best_direction": {"median_speed_km_per_s": 1.8, "median_lifetime_ps": 13, "percent_of_heat_capacity_that_carries_half_the_heat": 0.56}, "heat_carriers_along_the_worst_direction": {"median_speed_km_per_s": 1.5, "median_lifetime_ps": 26, "percent_of_heat_capacity_that_carries_half_the_heat": 0.2}, "frequency_below_which_heat_is_carried_cm-1": {"50%": 34, "90%": 78}, "percent_of_heat_by_frequency_cm-1": {"0 to 20": 22, "20 to 40": 35, "40 to 60": 25, "60 to 80": 8, "80 to 100": 2, "100 to 120": 1, "120 to 140": 1, "over 140": 5}, "percent_of_heat_by_branch": {"1": 32, "2": 31, "3": 26, "4": 1, "5": 1, "6": 0, "7 to 24": 8}, "modes_that_carry_the_most_heat": [{"branch": 1, "at": "q = (0, 1/15, 0)", "equivalent_wavevectors": 2, "frequency_cm-1": 10, "speed_km_per_s": 1.9, "lifetime_ps": 350, "percent_of_heat": 3.6}, {"branch": 1, "at": "q = (1/5, 0, 0)", "equivalent_wavevectors": 2, "frequency_cm-1": 11, "speed_km_per_s": 2.1, "lifetime_ps": 330, "percent_of_heat": 3.5}, {"branch": 3, "at": "q = (1/5, 0, 0)", "equivalent_wavevectors": 2, "frequency_cm-1": 23, "speed_km_per_s": 4.3, "lifetime_ps": 68, "percent_of_heat": 3.0}, {"branch": 2, "at": "q = (0, 0, 1/9)", "equivalent_wavevectors": 2, "frequency_cm-1": 12, "speed_km_per_s": 2.1, "lifetime_ps": 200, "percent_of_heat": 2.3}, {"branch": 3, "at": "q = (0, 1/15, 1/9)", "equivalent_wavevectors": 4, "frequency_cm-1": 31, "speed_km_per_s": 3.9, "lifetime_ps": 34, "percent_of_heat": 2.2}, {"branch": 3, "at": "q = (0, 1/15, 0)", "equivalent_wavevectors": 2, "frequency_cm-1": 25, "speed_km_per_s": 4.5, "lifetime_ps": 40, "percent_of_heat": 2.1}, {"branch": 3, "at": "q = (1/5, 1/15, 0)", "equivalent_wavevectors": 4, "frequency_cm-1": 32, "speed_km_per_s": 4.1, "lifetime_ps": 30, "percent_of_heat": 2.1}, {"branch": 3, "at": "q = (1/5, 0, −1/9)", "equivalent_wavevectors": 2, "frequency_cm-1": 22, "speed_km_per_s": 3.8, "lifetime_ps": 52, "percent_of_heat": 1.9}], "heat_capacity_weighted_anharmonic_linewidth_percent_of_frequency": 3.4, "cubic_forces_at_classical_thermal_displacements_percent_of_harmonic": 22, "four_phonon_percent_of_heat_carrying_phonons_scattering": 14, "tunnelling_percent_of_conductivity": 6}, "structure": {"cell": {"a": 14.556, "b": 4.07, "c": 7.088, "beta": 117.98}, "sites": [["Y", "4i", 0.2496, 0, 0.255], ["Cu", "4i", 0.0642, 0, 0.4056], ["Se", "4i", 0.1267, 0, 0.7954], ["Se", "4i", 0.3805, 0, 0.7058]], "relaxed_in": "r²SCAN", "starting_structure": "a guess, made by putting other elements into another crystal's structure, and relaxing or resizing it with learned potentials"}, "ground_state": {"method": "r²SCAN", "program": "dft", "energy_above_hull_meV_per_atom": 3, "magnetic_order": "none"}, "notes_on_the_results": {"notes": ["The direction of the lowest principal value lies 17° from the normal to a and b.", "The conductivity would be 16% higher without four-phonon scattering, and 1% lower in the relaxation-time approximation.", "Our own correction for the longest sound waves, which phono3py's mesh samples poorly, gives 14% of the conductivity.", "The grains' walls are taken to scatter every phonon. The conductivity in grains includes 0.16 W/(m K) of tunnelling, which was calculated again with the walls' scattering added to the modes' widths. The values by axis within one grain include tunnelling.", "Tunnelling isn't calculated again for the mean values without four-phonon scattering and with one isotope of each element, but is held at 0.16 W/(m K).", "By the fitted force constants, the lowest optical mode at Γ is 68 cm⁻¹, moving the atoms mostly along b, with 48% of its kinetic energy on Cu, 38% on Se (24% on Se2 and 14% on Se1) and 15% on Y; and the lowest mode of the waves that double the cell, at the zone-boundary point q = (1, 0, 0), is 33 cm⁻¹, moving the atoms mostly along c, with 48% of its kinetic energy on Se (25% on Se2 and 23% on Se1), 32% on Y and 20% on Cu. Under 40 cm⁻¹ the fit can be off by tens of cm⁻¹, and can hide a weak instability. A mode can be low because its atoms are heavy, so these shares needn't show which atom is held most loosely.", "A separate calculation of its harmonic spectrum, by frozen waves, found no imaginary mode at its own wavevectors."]}, "run_times": {"this_property": ["Drawing of randomly displaced supercells: 2 s on 4 vCPUs (AMD EPYC).", "r²SCAN single point, 120 runs: from 10 s (32 atoms, 12 k-points) to 31 s (40 atoms, 24 k-points) on 16 vCPUs (AMD EPYC), summing to 28 min.", "r²SCAN single point, 62 runs: from 18 s (24 atoms, 12 k-points) to 39 s (24 atoms, 18 k-points) on 4 vCPUs (AMD EPYC), summing to 26 min.", "r²SCAN DFPT permittivity and Born charges with their ground state (8 atoms, 135 k-points, further k-points of its own for the field's response): 52 s on 16 vCPUs (AMD EPYC).", "phono3py and FourPhonon, phonon Boltzmann transport with three-phonon scattering and randomly sampled four-phonon processes, after a fit of force constants to given forces (8 atoms, 1,350 three-phonon q-points): 6.2 min on 16 vCPUs (AMD EPYC).", "Together these used 11 vCPU-hours."]}}